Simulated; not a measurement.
{"formula": "YScSi", "space_group": "I4/mmm", "property": "magnetic ground state among collinear orders", "method": {"name": "r²SCAN", "program": "dft", "known_error": "On metals with no moment on V to Ni or in an f shell in our tests, it told rightly whether a magnet has a net moment or is an antiferromagnet in 4 of 7, gave moments to 7 of 18 that have no magnetic order, and made weak magnets' moments several times too large. Its competing phases and elements may have used any of our builds. Put on one zero, their energies agreed within 0.13 meV per atom in nine of ten, but about one magnetic run in fifty ended in another state."}, "notes": ["The moments are spins alone, and a site's is that within a sphere whose radius is about 0.4 of its atom's shortest bond.", "The polarisation is averaged over about 0.1 eV.", "r²SCAN can give a metal moments that are too large, or that the real one lacks, and can choose the wrong order."], "caution": "Some of these results are doubtful; see the notes after them.", "values": {"magnetic_order": "ferromagnetic", "kind_of_order_is_decided_in_this_method": true, "net_moment_μB_per_formula_unit": 0.84, "magnetisation_T": 0.14, "site_moments_μB": {"Y": 0.21, "Sc": 0.22, "Si": -0.05}, "spin_polarisation_at_fermi_level_percent": 44, "list_of_orders": [{"order": "parallel spins", "energy_meV_per_magnetic_atom": 0}, {"order": "spins opposed in all of the Y–Y pairs at 5.49 Å (no moment on Sc)", "energy_meV_per_magnetic_atom": 11.1}, {"order": "no moments", "energy_meV_per_magnetic_atom": 26}]}, "structure": {"cell": {"a": 4.216, "c": 15.461}, "sites": [["Y", "4e", 0, 0, 0.1777], ["Sc", "4c", 0, 0.5, 0], ["Si", "4e", 0, 0, 0.3737]], "relaxed_in": "r²SCAN", "starting_structure": "a guess, made by putting other elements into another crystal's structure, and relaxing or resizing it with learned potentials"}, "ground_state": {"method": "r²SCAN", "program": "dft", "energy_above_hull_meV_per_atom": 0}, "notes_on_the_results": {"notes": ["By their coarse meshes of k-points, the list's energies can be several meV off.", "This is the lowest state found from 11 collinear starts. The list's distances and energies, per Y or Sc atom, are from rougher runs with fewer k-points, on the structure relaxed from parallel spins. With the full k-points, and relaxed only where that promised a gain, the best other state lies 10.5 meV per Y or Sc atom higher."]}}